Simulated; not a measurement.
{"material": "R-3m RbHoS₂(0001) on I4/mcm BaTe₂(112)", "family": "junctions of semiconductors and insulators", "design": {"substrate": "BaTe2", "film": "RbHoS2", "fit": 1}, "method": "One abrupt interface between two stoichiometric slabs in vacuum, at 0 K, with the film strained to the substrate. Indices are on the axes of each space group's standard setting. Each crystal was relaxed beforehand in r²SCAN+rVV10 in VASP. The learned potential PET-MAD ranked its faces and endings, and with D3 chose the arrangement, and but for magnetic metals and some other magnets set the film's thinning and inner displacements and each slab's far face, which DFT holds as they are. r²SCAN+rVV10 in our DFT code (PAW, 480 eV, dipole correction) relaxed up to 6 Å on each side of the interface, and the same atoms of each slab alone, for up to three pairs of endings. The values are those of the pair with the highest work of separation less the cost of its two cuts, which is the potential's less what the bare slabs gain in DFT. Band edges are those of the unstrained bulk crystals in HSE06, plus any spin–orbit shift from r²SCAN in VASP, lined up by the atoms' potentials in each slab's middle, and followed to the interface along any field there.", "check_against_measurements": {"summary": "The valence offsets were compared with published measurements on 103 pairs, whatever face was measured, and the conduction offsets on 40, many of them derived from measured gaps. They were 0.91 and 0.93 eV off (root mean square). Half of the valence offsets were within 0.38 eV, but 19 missed by over 1 eV, and the worst by 3.9 eV. Sorted afterwards, those with a face that is said to be made neutral by a partly filled plane, or with a warning of a field, did no better than predicting no change, and those with a gap of over 6 eV were about 1.2 eV off. The work and the dipole are unchecked. About a fifth of the library was added after this comparison: most of its magnets, ordered alloys and semimetals, every crystal of over 24 atoms, and those with Pr, Nd or a noble gas.", "properties": {"valence offset": {"bar": "missed, with a mean error in a change of 0.92 eV, against a bar of 0.35 and 1.76 for predicting no change", "least_change_taken_as_resolved": "0.95 eV"}, "conduction offset": {"bar": "missed, with a mean error in a change of 0.70 eV, against a bar of 0.35 and 1.42 for predicting no change", "least_change_taken_as_resolved": "0.95 eV"}}}, "known_limit": "Where our DFT code holds a lanthanide's 4f shell in the core, it uses pslibrary's PAW files with an added f projector. That projector was set by agreement with VASP, so a repeat in VASP isn't wholly independent.", "warnings": ["The 4f electrons of Ho are held in the core, as for a trivalent atom, by pslibrary's PAW files with an added f projector that was set by agreement with VASP.", "Nothing tests how far the two crystals would react in time, or whether this interface could be grown. Other faces, endings or oxygen contents can give very different values."], "caution": "Some of these results are doubtful; see the notes after them.", "substrate": {"formula": "BaTe2", "space_group": "I4/mcm", "lattice_lengths_A": [7.206, 7.206, 8.941], "face": "(112)", "cells_in_the_ending": 1, "outer_planes_before_relaxing": "Te, Ba₂Te₂ at 0.9 Å, Te at 1.8 Å", "on_the_relaxed_bare_face": "each element's outermost atom lies at a depth of 0.0 Å for Te and 1.0 Å for Ba", "hse06_gap_eV": 1.08, "r2scan_rvv10_gap_without_spin_orbit_coupling_eV": 0.75, "spin_orbit_coupling_included": true, "bare_ionisation_energy_eV": 4.09, "bare_electron_affinity_eV": 3.01}, "film": {"formula": "RbHoS2", "space_group": "R-3m", "lattice_lengths_A": [4.022, 4.022, 22.815], "face": "(0001)", "cells_in_the_ending": 2, "outer_planes_before_relaxing": "Rb, S₂ at 2.3 Å", "on_the_relaxed_bare_face": "each element's outermost atom lies at a depth of 0.0 Å for Rb, 2.0 Å for S and 3.5 Å for Ho", "note": "The lattice lengths are the unstrained crystal's, and the bare levels the strained film's.", "hse06_gap_eV": 3.16, "r2scan_rvv10_gap_without_spin_orbit_coupling_eV": 2.62, "spin_orbit_coupling_included": true, "bare_ionisation_energy_eV": 2.0, "bare_electron_affinity_eV": -1.15}, "fit": "10 cells of RbHoS₂(0001) on 2 of BaTe₂(112), with [1-100] along [11-1], in 138.2 Å² and 204 atoms; the film is strained by +1.3% and −2.7% in the plane and +0.5% along its normal", "values": {"valence_offset_eV": 0.53, "conduction_offset_eV": 2.61, "work_of_separation_J_per_m2": 0.26, "shortest_distance_across_A": 3.57, "interface_dipole_eV": -1.56, "alignment": "staggered (type II), with the lower conduction edge in BaTe₂ and the higher valence edge in RbHoS₂"}, "standard_errors": {}, "definitions": {"valence_offset_eV": "The film's valence edge less the substrate's.", "conduction_offset_eV": "The film's conduction edge less the substrate's.", "work_of_separation_J_per_m2": "The energy to part the interface into two relaxed slabs, with the film still strained.", "shortest_distance_across_A": "The shortest distance between an atom of the substrate and one of the film.", "interface_dipole_eV": "How far joining raises the film's levels against the substrate's, from where a common vacuum level puts them."}, "search": ["the learned potential PET-MAD, with D3's dispersion, relaxed 32 placings, and has a work of separation of 0.40 J/m² for this one", "BaTe₂ ends, before relaxing and in one cell of its face, in Te, Ba₂Te₂ at 0.9 Å, Te at 1.8 Å", "RbHoS₂(0001) is made neutral by a partly filled outer plane, and ends, before relaxing and in 2 cells of its face, in Rb, S₂ at 2.3 Å", "the potential has no spin, and was given Y in place of Ho"], "other_endings": [], "bonding": "shortest distance across 3.57 Å (Rb–Te, the film's atom first); contacts within 1.17 times their covalent radii and 0.7 Å of both atoms' shortest: Rb–Te 5.1 per nm² at 3.57–4.10 Å", "structure": {"cell_A": [[6.779, 0.0, 0.0], [0.0, 20.382, 0.0], [0.0, 0.0, 60.48]], "symbols": "Te Ba Ba Te Te Te Te Ba Ba Te Te Te Te Ba Ba Te Te Te Te Ba Ba Te Te Te Te Ba Ba Te Te Te Te Ba Ba Te Te Te Te Ba Ba Te Te Te Te Ba Ba Te Te Te Te Ba Ba Te Te Te Te Ba Ba Te Te Te Te Ba Ba Te Te Te Te Ba Ba Te Te Te Te Ba Ba Te Te Te Te Ba Ba Te Te Te Rb S S Ho Ho S S Rb Rb S S Ho Ho S S Rb Rb S S Ho Ho S S Rb Rb S S Ho Ho S S Rb Rb S S Ho Ho S S Rb Rb S S Ho Ho S S Rb Rb S S Ho Ho S S Rb Rb S S Ho Ho S S Rb Rb S S Ho Ho S S Rb Rb S S Ho Ho S S Rb Rb S S Ho Ho S S Rb Rb S S Ho Ho S S Rb Rb S S Ho Ho S S Rb Rb S S Ho Ho S S Rb Rb S S Ho Ho S S Rb", "substrate_atoms": 84, "positions_from_the_learned_potential_A": [[5.68, 7.64, 6.52], [1.09, 20.33, 7.59], [1.09, 5.15, 7.59], [4.52, 1.15, 7.45], [4.52, 3.95, 7.45], [3.59, 7.65, 8.35], [1.75, 2.55, 9.9], [4.12, 5.08, 10.84], [4.13, 0.02, 10.84], [0.75, 6.25, 10.86], [0.75, 9.03, 10.86], [6.46, 2.55, 11.77], [4.73, 7.64, 13.29], [0.29, 0.0, 14.21], [0.29, 5.1, 14.21], [3.68, 1.15, 14.21], [3.68, 3.94, 14.21], [2.63, 7.64, 15.13], [0.9, 2.55, 16.65], [3.24, 5.1, 17.57], [3.24, 0.0, 17.57], [6.63, 6.25, 17.57], [6.63, 9.04, 17.57], [5.58, 2.55, 18.49], [3.85, 7.64, 20.01], [6.19, 0.0, 20.93], [6.19, 5.1, 20.93], [2.8, 1.15, 20.93], [2.8, 3.94, 20.93], [1.75, 7.64, 21.85], [0.02, 2.55, 23.37], [2.32, 5.1, 24.28], [2.32, 20.38, 24.27], [5.71, 6.26, 24.28], [5.71, 9.04, 24.3], [4.68, 2.56, 25.18], [2.9, 7.63, 26.83], [5.29, 0.01, 27.45], [5.35, 5.09, 27.46], [1.87, 1.14, 27.73], [1.94, 3.93, 27.75], [0.72, 7.57, 28.58], [5.68, 17.84, 6.52], [1.09, 10.14, 7.59], [1.09, 15.34, 7.59], [4.52, 11.34, 7.45], [4.52, 14.14, 7.45], [3.59, 17.84, 8.35], [1.75, 12.74, 9.9], [4.12, 15.27, 10.84], [4.13, 10.21, 10.84], [0.75, 16.44, 10.86], [0.75, 19.22, 10.86], [6.46, 12.74, 11.77], [4.73, 17.83, 13.29], [0.29, 10.19, 14.21], [0.29, 15.29, 14.21], [3.68, 11.34, 14.21], [3.68, 14.14, 14.21], [2.63, 17.83, 15.13], [0.9, 12.74, 16.65], [3.24, 15.29, 17.57], [3.24, 10.19, 17.57], [6.63, 16.44, 17.57], [6.63, 19.23, 17.57], [5.58, 12.74, 18.49], [3.85, 17.83, 20.01], [6.19, 10.19, 20.93], [6.19, 15.29, 20.93], [2.8, 11.34, 20.93], [2.8, 14.14, 20.93], [1.75, 17.83, 21.85], [0.02, 12.74, 23.37], [2.34, 15.27, 24.29], [2.33, 10.21, 24.31], [5.71, 16.45, 24.29], [5.71, 19.23, 24.26], [4.72, 12.74, 25.25], [2.89, 17.8, 26.81], [5.38, 10.14, 27.51], [5.41, 15.31, 27.51], [1.96, 11.33, 27.91], [2.0, 14.14, 27.81], [0.66, 17.94, 28.47], [2.3, 9.03, 53.96], [0.01, 9.03, 51.88], [3.41, 11.07, 51.89], [4.53, 9.02, 50.41], [1.11, 11.07, 50.39], [2.25, 9.03, 48.89], [5.62, 11.07, 48.89], [3.33, 11.07, 46.57], [6.72, 9.03, 46.57], [1.08, 11.07, 44.23], [4.47, 9.03, 44.23], [5.59, 11.07, 42.75], [2.2, 9.03, 42.75], [3.32, 11.07, 41.27], [6.71, 9.03, 41.27], [4.46, 9.03, 38.93], [1.07, 11.07, 38.93], [2.14, 9.03, 36.67], [5.54, 11.07, 36.68], [6.64, 9.03, 35.13], [3.28, 11.07, 35.14], [4.38, 9.04, 33.69], [0.98, 11.07, 33.69], [2.12, 9.11, 31.52], [2.3, 13.1, 53.96], [0.01, 13.11, 51.88], [3.41, 15.14, 51.89], [4.53, 13.1, 50.41], [1.11, 15.14, 50.39], [2.25, 13.11, 48.89], [5.62, 15.14, 48.89], [3.33, 15.14, 46.57], [6.72, 13.11, 46.57], [1.08, 15.14, 44.23], [4.47, 13.11, 44.23], [5.59, 15.14, 42.75], [2.2, 13.11, 42.75], [3.32, 15.14, 41.27], [6.71, 13.11, 41.27], [4.46, 13.11, 38.93], [1.07, 15.14, 38.93], [2.14, 13.1, 36.68], [5.55, 15.14, 36.69], [6.63, 13.1, 35.13], [3.28, 15.13, 35.15], [4.36, 13.11, 33.68], [0.98, 15.13, 33.69], [2.02, 13.08, 31.47], [2.3, 17.18, 53.96], [0.01, 17.18, 51.88], [3.41, 19.22, 51.89], [4.53, 17.18, 50.41], [1.11, 19.22, 50.39], [2.25, 17.18, 48.89], [5.62, 19.22, 48.89], [3.33, 19.22, 46.57], [6.72, 17.18, 46.57], [1.08, 19.22, 44.23], [4.47, 17.18, 44.23], [5.59, 19.22, 42.75], [2.2, 17.18, 42.75], [3.32, 19.22, 41.27], [6.71, 17.18, 41.27], [4.46, 17.18, 38.93], [1.07, 19.22, 38.93], [2.14, 17.19, 36.68], [5.55, 19.23, 36.67], [6.65, 17.17, 35.13], [3.28, 19.22, 35.13], [4.39, 17.17, 33.71], [0.98, 19.2, 33.66], [2.16, 17.1, 31.55], [2.3, 0.87, 53.96], [0.01, 0.88, 51.88], [3.41, 2.91, 51.89], [4.53, 0.87, 50.41], [1.11, 2.91, 50.39], [2.25, 0.88, 48.89], [5.62, 2.92, 48.89], [3.33, 2.92, 46.57], [6.72, 0.88, 46.57], [1.08, 2.91, 44.23], [4.47, 0.88, 44.23], [5.59, 2.92, 42.75], [2.2, 0.88, 42.75], [3.32, 2.92, 41.27], [6.71, 0.88, 41.27], [4.46, 0.88, 38.93], [1.07, 2.92, 38.93], [2.13, 0.88, 36.65], [5.54, 2.92, 36.65], [6.63, 0.87, 35.1], [3.28, 2.91, 35.1], [4.36, 0.87, 33.65], [0.97, 2.92, 33.64], [1.98, 0.84, 31.47], [2.3, 4.95, 53.96], [0.01, 4.95, 51.88], [3.41, 6.99, 51.89], [4.53, 4.95, 50.41], [1.11, 6.99, 50.39], [2.25, 4.95, 48.89], [5.62, 6.99, 48.89], [3.33, 6.99, 46.57], [6.72, 4.95, 46.57], [1.08, 6.99, 44.23], [4.47, 4.95, 44.23], [5.59, 6.99, 42.75], [2.2, 4.95, 42.75], [3.32, 6.99, 41.27], [6.71, 4.95, 41.27], [4.46, 4.95, 38.93], [1.07, 6.99, 38.93], [2.13, 4.95, 36.65], [5.54, 6.98, 36.67], [6.63, 4.95, 35.09], [3.28, 6.99, 35.12], [4.36, 4.96, 33.64], [0.98, 7.01, 33.66], [1.98, 5.01, 31.44]], "relaxed_positions_A": [[5.68, 7.64, 6.52], [1.09, 20.33, 7.59], [1.09, 5.15, 7.59], [4.52, 1.15, 7.45], [4.52, 3.95, 7.45], [3.59, 7.65, 8.35], [1.75, 2.55, 9.9], [4.12, 5.08, 10.84], [4.13, 0.02, 10.84], [0.75, 6.25, 10.86], [0.75, 9.03, 10.86], [6.46, 2.55, 11.77], [4.73, 7.64, 13.29], [0.29, 0.0, 14.21], [0.29, 5.1, 14.21], [3.68, 1.15, 14.21], [3.68, 3.94, 14.21], [2.63, 7.64, 15.13], [0.9, 2.55, 16.65], [3.24, 5.1, 17.57], [3.24, 0.0, 17.57], [6.63, 6.25, 17.57], [6.63, 9.04, 17.57], [5.58, 2.55, 18.49], [3.85, 7.64, 20.01], [6.19, 0.0, 20.93], [6.19, 5.1, 20.93], [2.8, 1.15, 20.93], [2.8, 3.94, 20.93], [1.75, 7.64, 21.85], [0.02, 2.55, 23.37], [2.33, 5.1, 24.3], [2.33, 20.37, 24.3], [5.73, 6.24, 24.29], [5.73, 9.06, 24.31], [4.69, 2.56, 25.2], [2.94, 7.64, 26.79], [5.28, 0.02, 27.53], [5.35, 5.09, 27.55], [1.85, 1.13, 27.69], [1.93, 3.93, 27.71], [0.73, 7.58, 28.53], [5.68, 17.84, 6.52], [1.09, 10.14, 7.59], [1.09, 15.34, 7.59], [4.52, 11.34, 7.45], [4.52, 14.14, 7.45], [3.59, 17.84, 8.35], [1.75, 12.74, 9.9], [4.12, 15.27, 10.84], [4.13, 10.21, 10.84], [0.75, 16.44, 10.86], [0.75, 19.22, 10.86], [6.46, 12.74, 11.77], [4.73, 17.83, 13.29], [0.29, 10.19, 14.21], [0.29, 15.29, 14.21], [3.68, 11.34, 14.21], [3.68, 14.14, 14.21], [2.63, 17.83, 15.13], [0.9, 12.74, 16.65], [3.24, 15.29, 17.57], [3.24, 10.19, 17.57], [6.63, 16.44, 17.57], [6.63, 19.23, 17.57], [5.58, 12.74, 18.49], [3.85, 17.83, 20.01], [6.19, 10.19, 20.93], [6.19, 15.29, 20.93], [2.8, 11.34, 20.93], [2.8, 14.14, 20.93], [1.75, 17.83, 21.85], [0.02, 12.74, 23.37], [2.35, 15.27, 24.31], [2.34, 10.2, 24.34], [5.73, 16.43, 24.3], [5.73, 19.25, 24.28], [4.73, 12.74, 25.26], [2.95, 17.81, 26.75], [5.37, 10.15, 27.6], [5.39, 15.3, 27.58], [1.95, 11.34, 27.84], [1.98, 14.15, 27.77], [0.67, 17.92, 28.4], [2.3, 9.03, 53.93], [0.01, 9.03, 51.85], [3.41, 11.07, 51.86], [4.53, 9.03, 50.37], [1.11, 11.07, 50.36], [2.25, 9.03, 48.86], [5.61, 11.07, 48.86], [3.33, 11.07, 46.54], [6.72, 9.03, 46.54], [1.08, 11.07, 44.2], [4.47, 9.03, 44.2], [5.59, 11.07, 42.72], [2.2, 9.03, 42.72], [3.32, 11.07, 41.24], [6.71, 9.03, 41.24], [4.46, 9.03, 38.9], [1.07, 11.07, 38.9], [2.15, 9.03, 36.56], [5.54, 11.07, 36.58], [6.63, 9.03, 35.08], [3.28, 11.07, 35.08], [4.38, 9.04, 33.62], [0.97, 11.08, 33.63], [2.1, 9.1, 31.52], [2.3, 13.1, 53.93], [0.01, 13.11, 51.85], [3.41, 15.14, 51.86], [4.53, 13.1, 50.37], [1.11, 15.14, 50.36], [2.25, 13.11, 48.86], [5.61, 15.15, 48.86], [3.33, 15.15, 46.54], [6.72, 13.11, 46.54], [1.08, 15.15, 44.2], [4.47, 13.11, 44.2], [5.59, 15.15, 42.72], [2.2, 13.11, 42.72], [3.32, 15.15, 41.24], [6.71, 13.11, 41.24], [4.46, 13.11, 38.9], [1.07, 15.15, 38.9], [2.15, 13.11, 36.57], [5.55, 15.14, 36.58], [6.63, 13.11, 35.08], [3.28, 15.14, 35.09], [4.37, 13.11, 33.6], [0.97, 15.13, 33.63], [2.02, 13.09, 31.49], [2.3, 17.18, 53.93], [0.01, 17.18, 51.85], [3.41, 19.22, 51.86], [4.53, 17.18, 50.37], [1.11, 19.22, 50.36], [2.25, 17.18, 48.86], [5.61, 19.22, 48.86], [3.33, 19.22, 46.54], [6.72, 17.18, 46.54], [1.08, 19.22, 44.2], [4.47, 17.18, 44.2], [5.59, 19.22, 42.72], [2.2, 17.18, 42.72], [3.32, 19.22, 41.24], [6.71, 17.18, 41.24], [4.46, 17.18, 38.9], [1.07, 19.22, 38.9], [2.15, 17.18, 36.57], [5.55, 19.23, 36.57], [6.64, 17.18, 35.09], [3.28, 19.22, 35.07], [4.39, 17.18, 33.64], [0.98, 19.2, 33.62], [2.13, 17.13, 31.55], [2.3, 0.87, 53.93], [0.01, 0.88, 51.85], [3.41, 2.91, 51.86], [4.53, 0.87, 50.37], [1.11, 2.91, 50.36], [2.25, 0.88, 48.86], [5.61, 2.92, 48.86], [3.33, 2.92, 46.54], [6.72, 0.88, 46.54], [1.08, 2.92, 44.2], [4.47, 0.88, 44.2], [5.59, 2.92, 42.72], [2.2, 0.88, 42.72], [3.32, 2.92, 41.24], [6.71, 0.88, 41.24], [4.46, 0.88, 38.9], [1.07, 2.92, 38.9], [2.14, 0.89, 36.54], [5.54, 2.92, 36.55], [6.63, 0.88, 35.06], [3.27, 2.92, 35.04], [4.36, 0.87, 33.58], [0.96, 2.92, 33.59], [1.98, 0.85, 31.48], [2.3, 4.95, 53.93], [0.01, 4.95, 51.85], [3.41, 6.99, 51.86], [4.53, 4.95, 50.37], [1.11, 6.99, 50.36], [2.25, 4.95, 48.86], [5.61, 6.99, 48.86], [3.33, 6.99, 46.54], [6.72, 4.95, 46.54], [1.08, 6.99, 44.2], [4.47, 4.95, 44.2], [5.59, 6.99, 42.72], [2.2, 4.95, 42.72], [3.32, 6.99, 41.24], [6.71, 4.95, 41.24], [4.46, 4.95, 38.9], [1.07, 6.99, 38.9], [2.14, 4.95, 36.54], [5.54, 6.99, 36.56], [6.63, 4.96, 35.05], [3.28, 6.99, 35.06], [4.36, 4.96, 33.58], [0.97, 7.01, 33.61], [1.99, 5.0, 31.46]], "largest_force_eV_per_A": 0.034}, "notes_on_the_results": {"warnings": ["Alone, the slab of RbHoS₂ has states deep in its gap, as a face that isn't fully reconstructed does. Its bare levels, the dipole and the work may therefore be far from a real surface's, and so may the line-up where the crystals hardly bond."]}, "run_times": ["structure search with the learned potential PET-MAD and D3 (204 atoms): 222 s on 16 vCPUs (AMD EPYC).", "r²SCAN+rVV10 potentials and edges of a bulk crystal in our DFT code, 2 runs (4 to 6 atoms): 5 to 13 s each on 16 vCPUs (AMD EPYC, Intel Xeon).", "HSE06 band edges of a bulk crystal in our DFT code (6 atoms): 25 s on 16 vCPUs (AMD EPYC).", "HSE06 band edges of a bulk crystal in our DFT code (4 atoms): 28 s on 16 vCPUs (Intel Xeon).", "r²SCAN+rVV10 relaxation of a slab in our DFT code (204 atoms): 1,736 s on 60 vCPUs (AMD EPYC).", "r²SCAN+rVV10 single point of a slab in our DFT code (204 atoms): 590 s on 60 vCPUs (AMD EPYC).", "r²SCAN+rVV10 relaxation of a slab in our DFT code, 2 runs (84 to 120 atoms): 252 to 392 s each on 16 vCPUs (AMD EPYC).", "r²SCAN+rVV10 single point of a slab in our DFT code, 2 runs (84 to 120 atoms): 74 to 135 s each on 16 vCPUs (AMD EPYC)."]}